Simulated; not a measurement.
{"series": "Wet etching by F⁻, with no further water molecules: Si–OSiH₃, with F or OSiH₃ on the centre", "what_changes": "the number of OSiH₃ groups on the centre", "about": "These values are gathered from the members' own records, and the series may have further members that aren't given here. A pair of members is compared in the methods that have both. The methods disagree on it if two put it in opposite orders, each by more than any stated margin, and it's otherwise too close to tell if one is within that margin. Signs are counted likewise. A percentage is null where the mean size is within the margin. Agreement between methods doesn't show that they're right.", "quantities": [{"quantity": "the free-energy barrier at 25 °C, in kJ/mol, as the largest rise from the separate reactants, their complex or an intermediate", "methods_and_checks": ["Each cluster is a free molecule, whose name gives the bond that breaks after a dash, or as atoms 1 and 2 of its SMILES, and one step's rate isn't a film's etch rate. The functionals' values are def2-TZVPD single points by PySCF 2.15.1, in SMD water unless another continuum is named, on B3LYP-D4's structures, which a learned potential proposed, and with B3LYP-D4's vibrations. Any CCSD(T) is Psi4 1.11's DLPNO, with MP2's correction to the basis limit and ωB97M-V's solvation. The separate reactants are the cluster alone, and the etchant with its waters, each at 1 mol/L but for water, which is pure. Every method's barrier is along the path whose top is the lowest found by ωB97M-V, though it may start from a minimum beside that path, and every method's highest free energy is on that same path, which needn't be the lowest by the other methods. These calculations missed their check against measurements. ωB97M-V's barriers are 13 kJ/mol (17%) off on average for molecules in water, and order 49 of 53 clearly different pairs rightly, but its differences are about as far off as the measured ones are large. Against films' etch rates it's 27 kJ/mol (30%) off for Si, Ge and their compounds, and 44 (54%) too low for metals' oxides. It orders only 24 of 35 clear pairs of films rightly, and wrongly makes nitride faster than silica in dilute HF, and Ge slower than Si in H₂O₂.", "The continuum alone hydrates a small ion too weakly, so with few waters the separate reactants lie too high, by tens of kJ/mol where there are none, and the levels above them are too low. The barrier can still be much higher, with so little water to carry a proton or hydrate the group that leaves."], "members": [{"member": "SiF₃–OSiH₃", "note": "Associative. Its record lists a doubt.", "ωB97M-V": 147.7, "PBE0-D3(BJ)": 145.3, "r²SCAN-D4": 142.6, "LC-ωPBE-D3(BJ)": 154.6, "CCSD(T)": 142.3, "ωB97M-V in C-PCM": 166.8}, {"member": "Si(OSiH₃)F₂–OSiH₃", "note": "Associative. Its record lists a doubt.", "ωB97M-V": 121.6, "PBE0-D3(BJ)": 116.7, "r²SCAN-D4": 118.3, "LC-ωPBE-D3(BJ)": 124.0, "CCSD(T)": 115.6, "ωB97M-V in C-PCM": 138.9}], "agreement": {"margin": 4.0, "all methods": {"on_each_member's_sign": {"agree": 2, "disagree": 0}, "on_each_pair's_order": {"agree": 1, "disagree": 0}}, "PBE0-D3(BJ) against ωB97M-V": {"on_each_member's_sign": {"agree": 2, "disagree": 0}, "on_each_pair's_order": {"agree": 1, "disagree": 0}, "mean_difference": -3.65, "mean_absolute_difference_as_percent_of_the_mean_size": 2.7, "mean_absolute_difference_in_changes_between_members_as_percent_of_their_mean_size": 9.6}, "r²SCAN-D4 against ωB97M-V": {"on_each_member's_sign": {"agree": 2, "disagree": 0}, "on_each_pair's_order": {"agree": 1, "disagree": 0}, "mean_difference": -4.2, "mean_absolute_difference_as_percent_of_the_mean_size": 3.1, "mean_absolute_difference_in_changes_between_members_as_percent_of_their_mean_size": 6.9}, "LC-ωPBE-D3(BJ) against ωB97M-V": {"on_each_member's_sign": {"agree": 2, "disagree": 0}, "on_each_pair's_order": {"agree": 1, "disagree": 0}, "mean_difference": 4.65, "mean_absolute_difference_as_percent_of_the_mean_size": 3.5, "mean_absolute_difference_in_changes_between_members_as_percent_of_their_mean_size": 17.2}, "CCSD(T) against ωB97M-V": {"on_each_member's_sign": {"agree": 2, "disagree": 0}, "on_each_pair's_order": {"agree": 1, "disagree": 0}, "mean_difference": -5.7, "mean_absolute_difference_as_percent_of_the_mean_size": 4.2, "mean_absolute_difference_in_changes_between_members_as_percent_of_their_mean_size": 2.3}, "ωB97M-V in C-PCM against ωB97M-V": {"on_each_member's_sign": {"agree": 2, "disagree": 0}, "on_each_pair's_order": {"agree": 1, "disagree": 0}, "mean_difference": 18.2, "mean_absolute_difference_as_percent_of_the_mean_size": 13.5, "mean_absolute_difference_in_changes_between_members_as_percent_of_their_mean_size": 6.9}}}, {"quantity": "the path's highest free energy above the separate reactants at 25 °C, in kJ/mol", "methods_and_checks": ["Each cluster is a free molecule, whose name gives the bond that breaks after a dash, or as atoms 1 and 2 of its SMILES, and one step's rate isn't a film's etch rate. The functionals' values are def2-TZVPD single points by PySCF 2.15.1, in SMD water unless another continuum is named, on B3LYP-D4's structures, which a learned potential proposed, and with B3LYP-D4's vibrations. Any CCSD(T) is Psi4 1.11's DLPNO, with MP2's correction to the basis limit and ωB97M-V's solvation. The separate reactants are the cluster alone, and the etchant with its waters, each at 1 mol/L but for water, which is pure. Every method's barrier is along the path whose top is the lowest found by ωB97M-V, though it may start from a minimum beside that path, and every method's highest free energy is on that same path, which needn't be the lowest by the other methods. These calculations missed their check against measurements. ωB97M-V's barriers are 13 kJ/mol (17%) off on average for molecules in water, and order 49 of 53 clearly different pairs rightly, but its differences are about as far off as the measured ones are large. Against films' etch rates it's 27 kJ/mol (30%) off for Si, Ge and their compounds, and 44 (54%) too low for metals' oxides. It orders only 24 of 35 clear pairs of films rightly, and wrongly makes nitride faster than silica in dilute HF, and Ge slower than Si in H₂O₂.", "The continuum alone hydrates a small ion too weakly, so with few waters the separate reactants lie too high, by tens of kJ/mol where there are none, and the levels above them are too low. The barrier can still be much higher, with so little water to carry a proton or hydrate the group that leaves."], "members": [{"member": "SiF₃–OSiH₃", "ωB97M-V": 33.1, "PBE0-D3(BJ)": 34.8, "r²SCAN-D4": 21.7, "LC-ωPBE-D3(BJ)": 46.6, "CCSD(T)": 28.0, "ωB97M-V in C-PCM": 53.4}, {"member": "Si(OSiH₃)F₂–OSiH₃", "ωB97M-V": 30.4, "PBE0-D3(BJ)": 32.0, "r²SCAN-D4": 20.2, "LC-ωPBE-D3(BJ)": 42.3, "CCSD(T)": 26.8, "ωB97M-V in C-PCM": 50.4}], "agreement": {"margin": 4.0, "all methods": {"on_each_member's_sign": {"agree": 2, "disagree": 0}, "on_each_pair's_order": {"agree": 0, "disagree": 0, "too_close_to_tell": 1}}, "PBE0-D3(BJ) against ωB97M-V": {"on_each_member's_sign": {"agree": 2, "disagree": 0}, "on_each_pair's_order": {"agree": 0, "disagree": 0, "too_close_to_tell": 1}, "mean_difference": 1.65, "mean_absolute_difference_as_percent_of_the_mean_size": 5.2, "mean_absolute_difference_in_changes_between_members_as_percent_of_their_mean_size": null}, "r²SCAN-D4 against ωB97M-V": {"on_each_member's_sign": {"agree": 2, "disagree": 0}, "on_each_pair's_order": {"agree": 0, "disagree": 0, "too_close_to_tell": 1}, "mean_difference": -10.8, "mean_absolute_difference_as_percent_of_the_mean_size": 34.0, "mean_absolute_difference_in_changes_between_members_as_percent_of_their_mean_size": null}, "LC-ωPBE-D3(BJ) against ωB97M-V": {"on_each_member's_sign": {"agree": 2, "disagree": 0}, "on_each_pair's_order": {"agree": 0, "disagree": 0, "too_close_to_tell": 1}, "mean_difference": 12.7, "mean_absolute_difference_as_percent_of_the_mean_size": 40.0, "mean_absolute_difference_in_changes_between_members_as_percent_of_their_mean_size": null}, "CCSD(T) against ωB97M-V": {"on_each_member's_sign": {"agree": 2, "disagree": 0}, "on_each_pair's_order": {"agree": 0, "disagree": 0, "too_close_to_tell": 1}, "mean_difference": -4.35, "mean_absolute_difference_as_percent_of_the_mean_size": 13.7, "mean_absolute_difference_in_changes_between_members_as_percent_of_their_mean_size": null}, "ωB97M-V in C-PCM against ωB97M-V": {"on_each_member's_sign": {"agree": 2, "disagree": 0}, "on_each_pair's_order": {"agree": 0, "disagree": 0, "too_close_to_tell": 1}, "mean_difference": 20.1, "mean_absolute_difference_as_percent_of_the_mean_size": 63.5, "mean_absolute_difference_in_changes_between_members_as_percent_of_their_mean_size": null}}}]}